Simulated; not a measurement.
{"series": "Wet etching by HF₂⁻, with 2 further water molecules: Si–OSi(OH)₃, with OH or F on the centre", "what_changes": "the number of F groups on the centre", "about": "These values are gathered from the members' own records, and the series may have further members that aren't given here. A pair of members is compared in the methods that have both. The methods disagree on it if two put it in opposite orders, each by more than any stated margin, and it's otherwise too close to tell if one is within that margin. Signs are counted likewise. A percentage is null where the mean size is within the margin. Agreement between methods doesn't show that they're right.", "quantities": [{"quantity": "the free-energy barrier at 25 °C, in kJ/mol, as the largest rise from the separate reactants, their complex or an intermediate", "methods_and_checks": ["Each cluster is a free molecule, whose name gives the bond that breaks after a dash, or as atoms 1 and 2 of its SMILES, and one step's rate isn't a film's etch rate. The functionals' values are def2-TZVPD single points by PySCF 2.15.1, in SMD water unless another continuum is named, on B3LYP-D4's structures, which a learned potential proposed, and with B3LYP-D4's vibrations. Any CCSD(T) is Psi4 1.11's DLPNO, with MP2's correction to the basis limit and ωB97M-V's solvation. The separate reactants are the cluster alone, and the etchant with its waters, each at 1 mol/L but for water, which is pure. Every method's barrier is along the path whose top is the lowest found by ωB97M-V, though it may start from a minimum beside that path, and every method's highest free energy is on that same path, which needn't be the lowest by the other methods. These calculations missed their check against measurements. ωB97M-V's barriers are 13 kJ/mol (17%) off on average for molecules in water, and order 49 of 53 clearly different pairs rightly, but its differences are about as far off as the measured ones are large. Against films' etch rates it's 27 kJ/mol (30%) off for Si, Ge and their compounds, and 44 (54%) too low for metals' oxides. It orders only 24 of 35 clear pairs of films rightly, and wrongly makes nitride faster than silica in dilute HF, and Ge slower than Si in H₂O₂."], "members": [{"member": "Si(OH)₃–OSi(OH)₃", "note": "Associative.", "ωB97M-V": 42.7, "PBE0-D3(BJ)": 50.5, "r²SCAN-D4": 46.9, "LC-ωPBE-D3(BJ)": 50.9, "ωB97M-V in C-PCM": 45.3}, {"member": "Si(OH)₂F–OSi(OH)₃", "note": "Associative.", "ωB97M-V": 38.4, "PBE0-D3(BJ)": 48.1, "r²SCAN-D4": 41.7, "LC-ωPBE-D3(BJ)": 44.3, "ωB97M-V in C-PCM": 40.5}, {"member": "SiF₃–OSi(OH)₃", "note": "Associative. Its record lists a doubt.", "ωB97M-V": 25.7, "PBE0-D3(BJ)": 34.4, "r²SCAN-D4": 26.4, "LC-ωPBE-D3(BJ)": 31.6, "ωB97M-V in C-PCM": 34.1}], "agreement": {"margin": 4.0, "all methods": {"on_each_member's_sign": {"agree": 3, "disagree": 0}, "on_each_pair's_order": {"agree": 2, "disagree": 0, "too_close_to_tell": 1}}, "PBE0-D3(BJ) against ωB97M-V": {"on_each_member's_sign": {"agree": 3, "disagree": 0}, "on_each_pair's_order": {"agree": 2, "disagree": 0, "too_close_to_tell": 1}, "mean_difference": 8.73, "mean_absolute_difference_as_percent_of_the_mean_size": 24.5, "mean_absolute_difference_in_changes_between_members_as_percent_of_their_mean_size": 11.2}, "r²SCAN-D4 against ωB97M-V": {"on_each_member's_sign": {"agree": 3, "disagree": 0}, "on_each_pair's_order": {"agree": 3, "disagree": 0}, "mean_difference": 2.73, "mean_absolute_difference_as_percent_of_the_mean_size": 7.7, "mean_absolute_difference_in_changes_between_members_as_percent_of_their_mean_size": 20.6}, "LC-ωPBE-D3(BJ) against ωB97M-V": {"on_each_member's_sign": {"agree": 3, "disagree": 0}, "on_each_pair's_order": {"agree": 3, "disagree": 0}, "mean_difference": 6.67, "mean_absolute_difference_as_percent_of_the_mean_size": 18.7, "mean_absolute_difference_in_changes_between_members_as_percent_of_their_mean_size": 13.5}, "ωB97M-V in C-PCM against ωB97M-V": {"on_each_member's_sign": {"agree": 3, "disagree": 0}, "on_each_pair's_order": {"agree": 3, "disagree": 0}, "mean_difference": 4.37, "mean_absolute_difference_as_percent_of_the_mean_size": 12.3, "mean_absolute_difference_in_changes_between_members_as_percent_of_their_mean_size": 37.1}}}, {"quantity": "the path's highest free energy above the separate reactants at 25 °C, in kJ/mol", "methods_and_checks": ["Each cluster is a free molecule, whose name gives the bond that breaks after a dash, or as atoms 1 and 2 of its SMILES, and one step's rate isn't a film's etch rate. The functionals' values are def2-TZVPD single points by PySCF 2.15.1, in SMD water unless another continuum is named, on B3LYP-D4's structures, which a learned potential proposed, and with B3LYP-D4's vibrations. Any CCSD(T) is Psi4 1.11's DLPNO, with MP2's correction to the basis limit and ωB97M-V's solvation. The separate reactants are the cluster alone, and the etchant with its waters, each at 1 mol/L but for water, which is pure. Every method's barrier is along the path whose top is the lowest found by ωB97M-V, though it may start from a minimum beside that path, and every method's highest free energy is on that same path, which needn't be the lowest by the other methods. These calculations missed their check against measurements. ωB97M-V's barriers are 13 kJ/mol (17%) off on average for molecules in water, and order 49 of 53 clearly different pairs rightly, but its differences are about as far off as the measured ones are large. Against films' etch rates it's 27 kJ/mol (30%) off for Si, Ge and their compounds, and 44 (54%) too low for metals' oxides. It orders only 24 of 35 clear pairs of films rightly, and wrongly makes nitride faster than silica in dilute HF, and Ge slower than Si in H₂O₂."], "members": [{"member": "Si(OH)₃–OSi(OH)₃", "ωB97M-V": 41.7, "PBE0-D3(BJ)": 44.3, "r²SCAN-D4": 32.4, "LC-ωPBE-D3(BJ)": 50.9, "ωB97M-V in C-PCM": 41.5}, {"member": "Si(OH)₂F–OSi(OH)₃", "ωB97M-V": 34.9, "PBE0-D3(BJ)": 38.3, "r²SCAN-D4": 24.9, "LC-ωPBE-D3(BJ)": 44.3, "ωB97M-V in C-PCM": 34.6}, {"member": "SiF₃–OSi(OH)₃", "ωB97M-V": 18.1, "PBE0-D3(BJ)": 18.2, "r²SCAN-D4": 8.1, "LC-ωPBE-D3(BJ)": 25.2, "ωB97M-V in C-PCM": 16.2}], "agreement": {"margin": 4.0, "all methods": {"on_each_member's_sign": {"agree": 3, "disagree": 0}, "on_each_pair's_order": {"agree": 3, "disagree": 0}}, "PBE0-D3(BJ) against ωB97M-V": {"on_each_member's_sign": {"agree": 3, "disagree": 0}, "on_each_pair's_order": {"agree": 3, "disagree": 0}, "mean_difference": 2.03, "mean_absolute_difference_as_percent_of_the_mean_size": 6.4, "mean_absolute_difference_in_changes_between_members_as_percent_of_their_mean_size": 14.0}, "r²SCAN-D4 against ωB97M-V": {"on_each_member's_sign": {"agree": 3, "disagree": 0}, "on_each_pair's_order": {"agree": 3, "disagree": 0}, "mean_difference": -9.77, "mean_absolute_difference_as_percent_of_the_mean_size": 30.9, "mean_absolute_difference_in_changes_between_members_as_percent_of_their_mean_size": 3.0}, "LC-ωPBE-D3(BJ) against ωB97M-V": {"on_each_member's_sign": {"agree": 3, "disagree": 0}, "on_each_pair's_order": {"agree": 3, "disagree": 0}, "mean_difference": 8.57, "mean_absolute_difference_as_percent_of_the_mean_size": 27.1, "mean_absolute_difference_in_changes_between_members_as_percent_of_their_mean_size": 9.7}, "ωB97M-V in C-PCM against ωB97M-V": {"on_each_member's_sign": {"agree": 3, "disagree": 0}, "on_each_pair's_order": {"agree": 3, "disagree": 0}, "mean_difference": -0.8, "mean_absolute_difference_as_percent_of_the_mean_size": 2.5, "mean_absolute_difference_in_changes_between_members_as_percent_of_their_mean_size": 7.2}}}]}